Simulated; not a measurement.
{"series": "Local modes of an interstitial C paired with another defect, in silicon", "what_changes": "the partner, with the pair's charge", "about": "These values are gathered from the members' own records, and the series may have further members that aren't given here. A pair of members is compared in the methods that have both. The methods disagree on it if two put it in opposite orders, each by more than any stated margin, and it's otherwise too close to tell if one is within that margin. Signs are counted likewise. A percentage is null where the mean size is within the margin. Agreement between methods doesn't show that they're right.", "quantities": [{"quantity": "the harmonic wavenumber of the highest local vibrational mode of the defect's light atoms and their neighbours, in cm⁻¹", "methods_and_checks": ["Plane-wave PAW DFT in VASP, by finite displacements, in cells of 64 to 224 sites. Each method relaxes the defect itself, on one fixed lattice. A mode counts as local only outside the host's phonon bands, so a defect with none may still vibrate faster than one whose mode lies in a gap between them. Another method's value is for the mode that is highest in r²SCAN, though it may not be that method's own highest. It's r²SCAN's value times their ratio, which may be from a smaller cell or fewer k-points. A small v is a vacancy. For modes of heavier atoms, r²SCAN passed a check against 45 measured lines in semiconductors, with none in an oxide. It found no mode for one. Its harmonic values of the rest were 2.0% off on average and 9% at worst, and its changes between defects in one host were 8% off, with the right sign in 269 of the 270 that were over 3%. HSE06 was about 2% off, and PBEsol and RPBE 3 to 4% too low."], "members": [{"member": "C_i–C_i(-1)", "note": "In r²SCAN it lies 121% above the host's phonon bands. The light atom with the largest share is C (65%), which is nearest to Si at 1.76 Å and Si at 1.79 Å.", "r²SCAN": 1150.0, "HSE06": 1159.0, "PBEsol": 1121.0, "RPBE": 1123.0}, {"member": "C_i–N_i(-1)", "note": "In r²SCAN it lies 123% above the host's phonon bands. The light atom with the largest share is C (78%), which is nearest to Si at 1.77 Å and Si at 1.78 Å.", "r²SCAN": 1157.0, "HSE06": 1169.0, "PBEsol": 1123.0, "RPBE": 1128.0}, {"member": "C_i–N_i(0)", "note": "In r²SCAN it lies 112% above the host's phonon bands. The light atom with the largest share is C (66%), which is nearest to Si at 1.79 Å and Si at 1.81 Å.", "r²SCAN": 1103.0, "HSE06": 1106.0, "PBEsol": 1085.0, "RPBE": 1081.0}, {"member": "C_i–O_i(+1)", "note": "In r²SCAN it lies 105% above the host's phonon bands. The light atom with the largest share is C (84%), which is nearest to Si at 1.79 Å and Si at 1.80 Å.", "r²SCAN": 1067.0, "HSE06": 1070.0, "PBEsol": 1055.0, "RPBE": 1049.0}, {"member": "C_i–O_i(0)", "note": "In r²SCAN it lies 118% above the host's phonon bands. The light atom with the largest share is C (85%), which is nearest to Si at 1.76 Å and Si at 1.78 Å.", "r²SCAN": 1132.0, "HSE06": 1144.0, "PBEsol": 1096.0, "RPBE": 1104.0}, {"member": "C_i–F_i(-1)", "note": "In r²SCAN it lies 84% above the host's phonon bands. The light atom with the largest share is C (83%), which is nearest to Si at 1.76 Å and Si at 1.81 Å.", "r²SCAN": 958.0, "HSE06": 968.0, "PBEsol": 941.0, "RPBE": 938.0}, {"member": "C_i–F_i(0)", "note": "In r²SCAN it lies 71% above the host's phonon bands. The light atom with the largest share is C (80%), which is nearest to Si at 1.78 Å and Si at 1.85 Å.", "r²SCAN": 888.0, "HSE06": 891.0, "PBEsol": 882.0, "RPBE": 872.0}, {"member": "Al_Si–C_i(-1)", "note": "In r²SCAN it lies 111% above the host's phonon bands. The light atom with the largest share is C (84%), which is nearest to Si at 1.76 Å and Si at 1.78 Å.", "r²SCAN": 1097.0, "HSE06": 1110.0, "PBEsol": 1070.0, "RPBE": 1074.0}, {"member": "Al_Si–C_i(0)", "note": "In r²SCAN it lies 84% above the host's phonon bands. The light atom with the largest share is C (83%), which is nearest to Si at 1.81 Å and Si at 1.81 Å.", "r²SCAN": 954.0, "HSE06": 956.0, "PBEsol": 959.0, "RPBE": 949.0}, {"member": "S_Si–C_i(+1)", "note": "In r²SCAN it lies 63% above the host's phonon bands. The light atom with the largest share is C (81%), which is nearest to S at 1.74 Å and Si at 1.88 Å.", "r²SCAN": 847.0, "HSE06": 862.0, "PBEsol": 853.0, "RPBE": 840.0}, {"member": "Ga_Si–C_i(-1)", "note": "In r²SCAN it lies 107% above the host's phonon bands. The light atom with the largest share is C (83%), which is nearest to Si at 1.75 Å and Si at 1.78 Å.", "r²SCAN": 1074.0, "HSE06": 1089.0, "PBEsol": 1050.0, "RPBE": 1055.0}, {"member": "Ga_Si–C_i(0)", "note": "In r²SCAN it lies 83% above the host's phonon bands. The light atom with the largest share is C (82%), which is nearest to Si at 1.82 Å and Si at 1.82 Å.", "r²SCAN": 948.0, "HSE06": 951.0, "PBEsol": 948.0, "RPBE": 940.0}, {"member": "Ge_Si–C_i(+1)", "note": "In r²SCAN it lies 69% above the host's phonon bands. The light atom with the largest share is C (76%), which is nearest to Si at 1.77 Å and Si at 1.84 Å.", "r²SCAN": 879.0, "HSE06": 886.0, "PBEsol": 837.0, "RPBE": 881.0}, {"member": "Ge_Si–C_i(-1)", "note": "In r²SCAN it lies 92% above the host's phonon bands. The light atom with the largest share is C (82%), which is nearest to Si at 1.76 Å and Si at 1.79 Å.", "r²SCAN": 999.0, "HSE06": 1005.0, "PBEsol": 981.0, "RPBE": 983.0}, {"member": "Ge_Si–C_i(0)", "note": "In r²SCAN it lies 84% above the host's phonon bands. The light atom with the largest share is C (81%), which is nearest to Si at 1.73 Å and Si at 1.80 Å.", "r²SCAN": 957.0, "HSE06": 959.0, "PBEsol": 952.0, "RPBE": 949.0}, {"member": "As_Si–C_i(+1)", "note": "In r²SCAN it lies 88% above the host's phonon bands. The light atom with the largest share is C (81%), which is nearest to Si at 1.74 Å and Si at 1.78 Å.", "r²SCAN": 976.0, "HSE06": 979.0, "PBEsol": 966.0, "RPBE": 962.0}, {"member": "As_Si–C_i(-1)", "note": "In r²SCAN it lies 86% above the host's phonon bands. The light atom with the largest share is C (83%), which is nearest to Si at 1.81 Å and Si at 1.82 Å.", "r²SCAN": 968.0, "HSE06": 982.0, "PBEsol": 949.0, "RPBE": 952.0}, {"member": "In_Si–C_i(-1)", "note": "In r²SCAN it lies 112% above the host's phonon bands. The light atom with the largest share is C (84%), which is nearest to Si at 1.76 Å and Si at 1.78 Å.", "r²SCAN": 1103.0, "HSE06": 1116.0, "PBEsol": 1074.0, "RPBE": 1077.0}, {"member": "Sn_Si–C_i(+1)", "note": "In r²SCAN it lies 90% above the host's phonon bands. The light atom with the largest share is C (82%), which is nearest to Si at 1.78 Å and Si at 1.82 Å.", "r²SCAN": 988.0, "HSE06": 992.0, "PBEsol": 994.0, "RPBE": 991.0}, {"member": "Sn_Si–C_i(-1)", "note": "In r²SCAN it lies 99% above the host's phonon bands. The light atom with the largest share is C (82%), which is nearest to Si at 1.76 Å and Si at 1.79 Å.", "r²SCAN": 1035.0, "HSE06": 1043.0, "PBEsol": 1020.0, "RPBE": 1022.0}, {"member": "Sn_Si–C_i(0)", "note": "In r²SCAN it lies 103% above the host's phonon bands. The light atom with the largest share is C (82%), which is nearest to Si at 1.74 Å and Si at 1.78 Å.", "r²SCAN": 1053.0, "HSE06": 1059.0, "PBEsol": 1041.0, "RPBE": 1044.0}, {"member": "Sb_Si–C_i(+1)", "note": "In r²SCAN it lies 90% above the host's phonon bands. The light atom with the largest share is C (81%), which is nearest to Si at 1.73 Å and Si at 1.77 Å.", "r²SCAN": 986.0, "HSE06": 993.0, "PBEsol": 977.0, "RPBE": 973.0}, {"member": "Sb_Si–C_i(-1)", "note": "In r²SCAN it lies 97% above the host's phonon bands. The light atom with the largest share is C (83%), which is nearest to Si at 1.77 Å and Si at 1.79 Å.", "r²SCAN": 1021.0, "HSE06": 1028.0, "PBEsol": 995.0, "RPBE": 998.0}, {"member": "Sb_Si–C_i(0)", "note": "In r²SCAN it lies 96% above the host's phonon bands. The light atom with the largest share is C (82%), which is nearest to Si at 1.77 Å and Si at 1.77 Å.", "r²SCAN": 1018.0, "HSE06": 1024.0, "PBEsol": 997.0, "RPBE": 1002.0}, {"member": "Te_Si–C_i(+2)", "note": "In r²SCAN it lies 67% above the host's phonon bands. The light atom with the largest share is C (75%), which is nearest to Si at 1.80 Å and Si at 1.91 Å.", "r²SCAN": 867.0, "HSE06": 887.0, "PBEsol": 845.0, "RPBE": 844.0}, {"member": "Pt_Si–C_i(+1)", "note": "In r²SCAN it lies 95% above the host's phonon bands. The light atom with the largest share is C (84%), which is nearest to Si at 1.81 Å and Si at 1.81 Å.", "r²SCAN": 1011.0, "HSE06": 1025.0, "PBEsol": 993.0, "RPBE": 994.0}, {"member": "Au_Si–C_i(-2)", "note": "In r²SCAN it lies 92% above the host's phonon bands. The light atom with the largest share is C (84%), which is nearest to Si at 1.81 Å and Si at 1.82 Å.", "r²SCAN": 999.0, "HSE06": 1004.0, "PBEsol": 991.0, "RPBE": 990.0}, {"member": "Bi_Si–C_i(+1)", "note": "In r²SCAN it lies 92% above the host's phonon bands. The light atom with the largest share is C (82%), which is nearest to Si at 1.74 Å and Si at 1.76 Å.", "r²SCAN": 995.0, "HSE06": 997.0, "PBEsol": 987.0, "RPBE": 985.0}], "agreement": {"margin": 10.0, "all methods": {"on_each_member's_sign": {"agree": 28, "disagree": 0}, "on_each_pair's_order": {"agree": 331, "disagree": 3, "too_close_to_tell": 44}}, "HSE06 against r²SCAN": {"on_each_member's_sign": {"agree": 28, "disagree": 0}, "on_each_pair's_order": {"agree": 351, "disagree": 0, "too_close_to_tell": 27}, "mean_difference": 8.0, "mean_absolute_difference_as_percent_of_the_mean_size": 0.8, "mean_absolute_difference_in_changes_between_members_as_percent_of_their_mean_size": 5.9}, "PBEsol against r²SCAN": {"on_each_member's_sign": {"agree": 28, "disagree": 0}, "on_each_pair's_order": {"agree": 334, "disagree": 2, "too_close_to_tell": 42}, "mean_difference": -16.0, "mean_absolute_difference_as_percent_of_the_mean_size": 1.7, "mean_absolute_difference_in_changes_between_members_as_percent_of_their_mean_size": 15.1}, "RPBE against r²SCAN": {"on_each_member's_sign": {"agree": 28, "disagree": 0}, "on_each_pair's_order": {"agree": 342, "disagree": 0, "too_close_to_tell": 36}, "mean_difference": -15.4, "mean_absolute_difference_as_percent_of_the_mean_size": 1.6, "mean_absolute_difference_in_changes_between_members_as_percent_of_their_mean_size": 10.1}}}]}